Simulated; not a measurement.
{"material": "P4/mmm K₂PdCl₄(001) on F-43m BAs(110)", "family": "junctions of semiconductors and insulators", "design": {"substrate": "BAs", "film": "K2PdCl4", "fit": 1}, "method": "One abrupt interface between two stoichiometric slabs in vacuum, at 0 K, with the film strained to the substrate. Indices are on the axes of each space group's standard setting. Each crystal was relaxed beforehand in r²SCAN+rVV10 in VASP. The learned potential PET-MAD ranked its faces and endings, and with D3 chose the arrangement, and but for magnetic metals and some other magnets set the film's thinning and inner displacements and each slab's far face, which DFT holds as they are. r²SCAN+rVV10 in our DFT code (PAW, 480 eV, dipole correction) relaxed up to 6 Å on each side of the interface, and the same atoms of each slab alone, for up to three pairs of endings. The values are those of the pair with the highest work of separation less the cost of its two cuts, which is the potential's less what the bare slabs gain in DFT. Band edges are those of the unstrained bulk crystals in HSE06, plus any spin–orbit shift from r²SCAN in VASP, lined up by the atoms' potentials in each slab's middle, and followed to the interface along any field there.", "check_against_measurements": {"summary": "The valence offsets were compared with published measurements on 103 pairs, whatever face was measured, and the conduction offsets on 40, many of them derived from measured gaps. They were 0.91 and 0.93 eV off (root mean square). Half of the valence offsets were within 0.38 eV, but 19 missed by over 1 eV, and the worst by 3.9 eV. Sorted afterwards, those with a face that is said to be made neutral by a partly filled plane, or with a warning of a field, did no better than predicting no change, and those with a gap of over 6 eV were about 1.2 eV off. The work and the dipole are unchecked. About a fifth of the library was added after this comparison: most of its magnets, ordered alloys and semimetals, every crystal of over 24 atoms, and those with Pr, Nd or a noble gas.", "properties": {"valence offset": {"bar": "missed, with a mean error in a change of 0.92 eV, against a bar of 0.35 and 1.76 for predicting no change", "least_change_taken_as_resolved": "0.95 eV"}, "conduction offset": {"bar": "missed, with a mean error in a change of 0.70 eV, against a bar of 0.35 and 1.42 for predicting no change", "least_change_taken_as_resolved": "0.95 eV"}}}, "known_limit": "Our DFT code often warns that a k-mesh, which is shifted off Γ, lacks the crystal's symmetry. For 107 bulk crystals with that warning, the HSE06 gaps were within 0.1 eV of VASP's. Its effect on the slabs is untested.", "warnings": ["Nothing tests how far the two crystals would react in time, or whether this interface could be grown. Other faces, endings or oxygen contents can give very different values."], "caution": "Some of these results are doubtful; see the notes after them.", "substrate": {"formula": "BAs", "space_group": "F-43m", "lattice_lengths_A": [4.78, 4.78, 4.78], "face": "(110)", "cells_in_the_ending": 1, "outer_planes_before_relaxing": "BAs, BAs at 1.7 Å", "on_the_relaxed_bare_face": "each element's outermost atom lies at a depth of 0.0 Å for As and 0.5 Å for B", "hse06_gap_eV": 1.75, "r2scan_rvv10_gap_without_spin_orbit_coupling_eV": 1.34, "spin_orbit_coupling_included": true, "bare_ionisation_energy_eV": 5.45, "bare_electron_affinity_eV": 3.7}, "film": {"formula": "K2PdCl4", "space_group": "P4/mmm", "lattice_lengths_A": [7.004, 7.004, 4.011], "face": "(001)", "cells_in_the_ending": 1, "outer_planes_before_relaxing": "K, PdCl₄ at 2.0 Å (the cut goes through a plane of K₂, and leaves it partly filled, with K)", "on_the_relaxed_bare_face": "each element's outermost atom lies at a depth of 0.0 Å for K, 1.7 Å for Cl and 1.7 Å for Pd", "note": "The lattice lengths are the unstrained crystal's, and the bare levels the strained film's.", "hse06_gap_eV": 3.05, "r2scan_rvv10_gap_without_spin_orbit_coupling_eV": 1.65, "spin_orbit_coupling_included": true, "bare_ionisation_energy_eV": 5.03, "bare_electron_affinity_eV": 1.98}, "fit": "2 cells of K₂PdCl₄(001) on 6 of BAs(110), with [1-10] along [001], in 97.0 Å² and 238 atoms; the film is strained by +2.4% and −3.5% in the plane and +0.6% along its normal", "values": {"valence_offset_eV": -0.4, "conduction_offset_eV": 0.89, "work_of_separation_J_per_m2": 0.18, "shortest_distance_across_A": 3.19, "interface_dipole_eV": -0.83, "alignment": "straddling (type I), with the lower conduction edge in BAs and the higher valence edge in BAs"}, "standard_errors": {}, "definitions": {"valence_offset_eV": "The film's valence edge less the substrate's.", "conduction_offset_eV": "The film's conduction edge less the substrate's.", "work_of_separation_J_per_m2": "The energy to part the interface into two relaxed slabs, with the film still strained.", "shortest_distance_across_A": "The shortest distance between an atom of the substrate and one of the film.", "interface_dipole_eV": "How far joining raises the film's levels against the substrate's, from where a common vacuum level puts them."}, "search": ["the learned potential PET-MAD, with D3's dispersion, relaxed 32 placings, and has a work of separation of 0.27 J/m² for this one", "BAs ends, before relaxing and in one cell of its face, in BAs, BAs at 1.7 Å", "K₂PdCl₄ ends, before relaxing and in one cell of its face, in K, PdCl₄ at 2.0 Å (the cut goes through a plane of K₂, and leaves it partly filled, with K)"], "other_endings": [], "bonding": "shortest distance across 3.19 Å (K–B, the film's atom first); contacts within 1.17 times their covalent radii and 0.7 Å of both atoms' shortest: K–B 1.0 per nm² at 3.19 Å, K–As 4.1 per nm² at 3.26–3.51 Å", "structure": {"cell_A": [[0.0, 9.561, 0.0], [-10.141, 0.0, 0.0], [0.0, 0.0, 57.6]], "symbols": "B As B As B As B As B As B As B As B As B As B As B As B As B As B As B As B As B As B As B As B As B As B As B As B As B As B As B As B As B As B As B As B As B As B As B As B As B As B As B As B As B As B As B As B As B As B As B As B As B As B As B As B As B As B As B As B As B As B As B As B As B As B As B As B As B As B As B As B As B As B As B As B As B As B As B As B As B As B As B As B As B As B As B As B As K Pd Cl Cl Cl Cl K K Pd Cl Cl Cl Cl K K Pd Cl Cl Cl Cl K K Pd Cl Cl Cl Cl K K Pd Cl Cl Cl Cl K K Pd Cl Cl Cl Cl K K Pd Cl Cl Cl Cl K K Pd Cl Cl Cl Cl K K Pd Cl Cl Cl Cl K K Pd Cl Cl Cl Cl K", "substrate_atoms": 168, "positions_from_the_learned_potential_A": [[-5.07, 2.12, 7.34], [-6.76, 1.12, 6.81], [-6.76, 4.78, 8.64], [-5.07, 3.61, 8.65], [-5.07, 2.38, 10.35], [-6.76, 1.19, 10.34], [-6.76, 0.0, 12.03], [-5.07, 3.59, 12.03], [-5.07, 2.39, 13.72], [-6.76, 1.2, 13.72], [-6.76, 0.0, 15.41], [-5.07, 3.59, 15.41], [-5.07, 2.39, 17.1], [-6.76, 1.2, 17.1], [-6.76, 4.78, 18.79], [-5.07, 3.59, 18.79], [-5.07, 2.39, 20.48], [-6.76, 1.2, 20.48], [-6.76, 0.0, 22.17], [-5.07, 3.59, 22.17], [-5.07, 2.39, 23.86], [-6.76, 1.2, 23.86], [-6.76, 9.56, 25.54], [-5.07, 3.58, 25.55], [-5.07, 2.38, 27.25], [-6.76, 1.22, 27.24], [-6.76, 9.3, 28.57], [-5.07, 3.49, 29.1], [-5.07, 6.9, 7.34], [-6.76, 5.9, 6.81], [-6.76, 9.56, 8.64], [-5.07, 8.39, 8.65], [-5.07, 7.16, 10.35], [-6.76, 5.97, 10.34], [-6.76, 4.78, 12.03], [-5.07, 8.37, 12.03], [-5.07, 7.17, 13.72], [-6.76, 5.98, 13.72], [-6.76, 4.78, 15.41], [-5.07, 8.37, 15.41], [-5.07, 7.17, 17.1], [-6.76, 5.98, 17.1], [-6.76, 9.56, 18.79], [-5.07, 8.37, 18.79], [-5.07, 7.17, 20.48], [-6.76, 5.98, 20.48], [-6.76, 4.78, 22.17], [-5.07, 8.37, 22.17], [-5.07, 7.17, 23.86], [-6.76, 5.98, 23.86], [-6.76, 4.77, 25.53], [-5.07, 8.36, 25.55], [-5.07, 7.16, 27.24], [-6.76, 5.99, 27.24], [-6.76, 4.47, 28.55], [-5.07, 8.3, 29.07], [-1.69, 2.12, 7.34], [-3.38, 1.12, 6.81], [-3.38, 4.78, 8.64], [-1.69, 3.61, 8.65], [-1.69, 2.38, 10.35], [-3.38, 1.19, 10.34], [-3.38, 0.0, 12.03], [-1.69, 3.59, 12.03], [-1.69, 2.39, 13.72], [-3.38, 1.2, 13.72], [-3.38, 0.0, 15.41], [-1.69, 3.59, 15.41], [-1.69, 2.39, 17.1], [-3.38, 1.2, 17.1], [-3.38, 4.78, 18.79], [-1.69, 3.59, 18.79], [-1.69, 2.39, 20.48], [-3.38, 1.2, 20.48], [-3.38, 0.0, 22.17], [-1.69, 3.59, 22.17], [-1.69, 2.39, 23.86], [-3.38, 1.2, 23.86], [-3.38, 9.55, 25.54], [-1.69, 3.58, 25.55], [-1.69, 2.39, 27.25], [-3.38, 1.21, 27.25], [-3.38, 9.27, 28.56], [-1.69, 3.54, 29.05], [-1.69, 6.9, 7.34], [-3.38, 5.9, 6.81], [-3.38, 9.56, 8.64], [-1.69, 8.39, 8.65], [-1.69, 7.16, 10.35], [-3.38, 5.97, 10.34], [-3.38, 4.78, 12.03], [-1.69, 8.37, 12.03], [-1.69, 7.17, 13.72], [-3.38, 5.98, 13.72], [-3.38, 4.78, 15.41], [-1.69, 8.37, 15.41], [-1.69, 7.17, 17.1], [-3.38, 5.98, 17.1], [-3.38, 9.56, 18.79], [-1.69, 8.37, 18.79], [-1.69, 7.17, 20.48], [-3.38, 5.98, 20.48], [-3.38, 4.78, 22.17], [-1.69, 8.37, 22.17], [-1.69, 7.17, 23.86], [-3.38, 5.98, 23.86], [-3.38, 4.77, 25.54], [-1.69, 8.36, 25.55], [-1.69, 7.16, 27.23], [-3.39, 6.0, 27.24], [-3.4, 4.52, 28.57], [-1.69, 8.24, 29.07], [-8.45, 2.12, 7.34], [-0.0, 1.12, 6.81], [-0.0, 4.78, 8.64], [-8.45, 3.61, 8.65], [-8.45, 2.38, 10.35], [-10.14, 1.19, 10.34], [0.0, 0.0, 12.03], [-8.45, 3.59, 12.03], [-8.45, 2.39, 13.72], [0.0, 1.2, 13.72], [0.0, 0.0, 15.41], [-8.45, 3.59, 15.41], [-8.45, 2.39, 17.1], [0.0, 1.2, 17.1], [0.0, 4.78, 18.79], [-8.45, 3.59, 18.79], [-8.45, 2.39, 20.48], [0.0, 1.2, 20.48], [0.0, 0.0, 22.17], [-8.45, 3.59, 22.17], [-8.45, 2.39, 23.86], [0.0, 1.2, 23.86], [-0.0, 9.55, 25.54], [-8.45, 3.58, 25.55], [-8.45, 2.38, 27.25], [-0.0, 1.21, 27.25], [-0.01, 9.27, 28.57], [-8.46, 3.49, 29.09], [-8.45, 6.9, 7.34], [-0.0, 5.9, 6.81], [-0.0, 9.56, 8.64], [-8.45, 8.39, 8.65], [-8.45, 7.16, 10.35], [-10.14, 5.97, 10.34], [0.0, 4.78, 12.03], [-8.45, 8.37, 12.03], [-8.45, 7.17, 13.72], [0.0, 5.98, 13.72], [0.0, 4.78, 15.41], [-8.45, 8.37, 15.41], [-8.45, 7.17, 17.1], [0.0, 5.98, 17.1], [0.0, 9.56, 18.79], [-8.45, 8.37, 18.79], [-8.45, 7.17, 20.48], [0.0, 5.98, 20.48], [0.0, 4.78, 22.17], [-8.45, 8.37, 22.17], [-8.45, 7.17, 23.86], [0.0, 5.98, 23.86], [-10.14, 4.77, 25.54], [-8.45, 8.36, 25.55], [-8.45, 7.17, 27.25], [-10.14, 6.0, 27.23], [-10.13, 4.52, 28.57], [-8.46, 8.3, 29.09], [-1.72, 6.05, 50.79], [-4.26, 3.66, 49.02], [-6.57, 3.71, 49.09], [-1.94, 3.61, 49.09], [-9.37, 6.12, 49.04], [-9.28, 1.19, 49.06], [-1.72, 6.05, 46.99], [-1.72, 1.27, 47.09], [-4.25, 3.66, 45.01], [-6.57, 3.68, 45.01], [-1.93, 3.63, 45.01], [-9.35, 6.13, 45.01], [-9.29, 1.19, 45.01], [-1.72, 6.05, 42.99], [-1.72, 1.27, 42.99], [-4.25, 3.66, 40.97], [-6.57, 3.68, 40.97], [-1.93, 3.63, 40.97], [-9.35, 6.13, 40.97], [-9.29, 1.19, 40.97], [-1.72, 6.05, 38.96], [-1.72, 1.27, 38.95], [-4.25, 3.66, 36.93], [-6.57, 3.68, 36.94], [-1.93, 3.63, 36.94], [-9.35, 6.13, 36.93], [-9.29, 1.19, 36.94], [-1.72, 6.03, 34.84], [-1.74, 1.27, 34.93], [-4.27, 3.66, 32.86], [-6.58, 3.63, 32.82], [-1.95, 3.7, 32.89], [-9.29, 6.12, 32.9], [-9.37, 1.19, 32.9], [-1.74, 1.23, 31.3], [-6.79, 1.27, 50.79], [-9.33, 8.44, 49.02], [-1.5, 8.49, 49.09], [-7.01, 8.39, 49.09], [-4.3, 1.34, 49.04], [-4.21, 5.98, 49.06], [-6.79, 1.27, 46.99], [-6.79, 6.05, 47.09], [-9.32, 8.44, 45.01], [-1.5, 8.46, 45.01], [-7.0, 8.41, 45.01], [-4.28, 1.35, 45.01], [-4.22, 5.97, 45.01], [-6.79, 1.27, 42.99], [-6.79, 6.05, 42.99], [-9.32, 8.44, 40.97], [-1.5, 8.46, 40.97], [-7.0, 8.41, 40.97], [-4.28, 1.35, 40.97], [-4.22, 5.97, 40.97], [-6.79, 1.27, 38.96], [-6.79, 6.05, 38.95], [-9.32, 8.44, 36.93], [-1.5, 8.46, 36.94], [-7.0, 8.41, 36.94], [-4.28, 1.35, 36.93], [-4.22, 5.97, 36.94], [-6.81, 1.31, 34.83], [-6.79, 6.05, 34.9], [-9.33, 8.44, 32.91], [-1.5, 8.37, 32.94], [-7.02, 8.52, 32.9], [-4.26, 1.34, 32.89], [-4.27, 5.98, 32.87], [-6.78, 6.16, 31.21]], "relaxed_positions_A": [[-5.07, 2.12, 7.34], [-6.76, 1.12, 6.81], [-6.76, 4.78, 8.64], [-5.07, 3.61, 8.65], [-5.07, 2.38, 10.35], [-6.76, 1.19, 10.34], [-6.76, 0.0, 12.03], [-5.07, 3.59, 12.03], [-5.07, 2.39, 13.72], [-6.76, 1.2, 13.72], [-6.76, 0.0, 15.41], [-5.07, 3.59, 15.41], [-5.07, 2.39, 17.1], [-6.76, 1.2, 17.1], [-6.76, 4.78, 18.79], [-5.07, 3.59, 18.79], [-5.07, 2.39, 20.48], [-6.76, 1.2, 20.48], [-6.76, 0.0, 22.17], [-5.07, 3.59, 22.17], [-5.07, 2.39, 23.86], [-6.76, 1.2, 23.86], [-6.76, 9.56, 25.54], [-5.07, 3.58, 25.56], [-5.07, 2.39, 27.25], [-6.76, 1.22, 27.24], [-6.76, 9.28, 28.57], [-5.06, 3.48, 29.12], [-5.07, 6.9, 7.34], [-6.76, 5.9, 6.81], [-6.76, 9.56, 8.64], [-5.07, 8.39, 8.65], [-5.07, 7.16, 10.35], [-6.76, 5.97, 10.34], [-6.76, 4.78, 12.03], [-5.07, 8.37, 12.03], [-5.07, 7.17, 13.72], [-6.76, 5.98, 13.72], [-6.76, 4.78, 15.41], [-5.07, 8.37, 15.41], [-5.07, 7.17, 17.1], [-6.76, 5.98, 17.1], [-6.76, 9.56, 18.79], [-5.07, 8.37, 18.79], [-5.07, 7.17, 20.48], [-6.76, 5.98, 20.48], [-6.76, 4.78, 22.17], [-5.07, 8.37, 22.17], [-5.07, 7.17, 23.86], [-6.76, 5.98, 23.86], [-6.76, 4.77, 25.54], [-5.07, 8.36, 25.56], [-5.07, 7.17, 27.25], [-6.76, 5.99, 27.24], [-6.76, 4.46, 28.54], [-5.07, 8.28, 29.09], [-1.69, 2.12, 7.34], [-3.38, 1.12, 6.81], [-3.38, 4.78, 8.64], [-1.69, 3.61, 8.65], [-1.69, 2.38, 10.35], [-3.38, 1.19, 10.34], [-3.38, 0.0, 12.03], [-1.69, 3.59, 12.03], [-1.69, 2.39, 13.72], [-3.38, 1.2, 13.72], [-3.38, 0.0, 15.41], [-1.69, 3.59, 15.41], [-1.69, 2.39, 17.1], [-3.38, 1.2, 17.1], [-3.38, 4.78, 18.79], [-1.69, 3.59, 18.79], [-1.69, 2.39, 20.48], [-3.38, 1.2, 20.48], [-3.38, 0.0, 22.17], [-1.69, 3.59, 22.17], [-1.69, 2.39, 23.86], [-3.38, 1.2, 23.86], [-3.38, 9.55, 25.54], [-1.69, 3.58, 25.56], [-1.69, 2.39, 27.25], [-3.38, 1.21, 27.25], [-3.38, 9.26, 28.55], [-1.69, 3.53, 29.06], [-1.69, 6.9, 7.34], [-3.38, 5.9, 6.81], [-3.38, 9.56, 8.64], [-1.69, 8.39, 8.65], [-1.69, 7.16, 10.35], [-3.38, 5.97, 10.34], [-3.38, 4.78, 12.03], [-1.69, 8.37, 12.03], [-1.69, 7.17, 13.72], [-3.38, 5.98, 13.72], [-3.38, 4.78, 15.41], [-1.69, 8.37, 15.41], [-1.69, 7.17, 17.1], [-3.38, 5.98, 17.1], [-3.38, 9.56, 18.79], [-1.69, 8.37, 18.79], [-1.69, 7.17, 20.48], [-3.38, 5.98, 20.48], [-3.38, 4.78, 22.17], [-1.69, 8.37, 22.17], [-1.69, 7.17, 23.86], [-3.38, 5.98, 23.86], [-3.38, 4.77, 25.54], [-1.69, 8.36, 25.56], [-1.69, 7.16, 27.24], [-3.39, 6.0, 27.24], [-3.39, 4.5, 28.56], [-1.69, 8.23, 29.1], [-8.45, 2.12, 7.34], [-0.0, 1.12, 6.81], [-0.0, 4.78, 8.64], [-8.45, 3.61, 8.65], [-8.45, 2.38, 10.35], [-10.14, 1.19, 10.34], [0.0, 0.0, 12.03], [-8.45, 3.59, 12.03], [-8.45, 2.39, 13.72], [0.0, 1.2, 13.72], [0.0, 0.0, 15.41], [-8.45, 3.59, 15.41], [-8.45, 2.39, 17.1], [0.0, 1.2, 17.1], [0.0, 4.78, 18.79], [-8.45, 3.59, 18.79], [-8.45, 2.39, 20.48], [0.0, 1.2, 20.48], [0.0, 0.0, 22.17], [-8.45, 3.59, 22.17], [-8.45, 2.39, 23.86], [0.0, 1.2, 23.86], [0.0, 9.55, 25.54], [-8.45, 3.58, 25.56], [-8.45, 2.39, 27.25], [-0.0, 1.21, 27.25], [-0.01, 9.26, 28.56], [-8.45, 3.48, 29.11], [-8.45, 6.9, 7.34], [-0.0, 5.9, 6.81], [-0.0, 9.56, 8.64], [-8.45, 8.39, 8.65], [-8.45, 7.16, 10.35], [-10.14, 5.97, 10.34], [0.0, 4.78, 12.03], [-8.45, 8.37, 12.03], [-8.45, 7.17, 13.72], [0.0, 5.98, 13.72], [0.0, 4.78, 15.41], [-8.45, 8.37, 15.41], [-8.45, 7.17, 17.1], [0.0, 5.98, 17.1], [0.0, 9.56, 18.79], [-8.45, 8.37, 18.79], [-8.45, 7.17, 20.48], [0.0, 5.98, 20.48], [0.0, 4.78, 22.17], [-8.45, 8.37, 22.17], [-8.45, 7.17, 23.86], [0.0, 5.98, 23.86], [-10.14, 4.77, 25.54], [-8.45, 8.36, 25.56], [-8.45, 7.17, 27.25], [-10.14, 6.0, 27.24], [-10.13, 4.51, 28.56], [-8.45, 8.28, 29.1], [-1.72, 6.05, 50.78], [-4.26, 3.66, 49.01], [-6.58, 3.71, 49.08], [-1.95, 3.61, 49.08], [-9.38, 6.13, 49.03], [-9.29, 1.2, 49.04], [-1.73, 6.06, 46.98], [-1.72, 1.27, 47.08], [-4.26, 3.66, 45.0], [-6.58, 3.69, 45.0], [-1.94, 3.64, 45.0], [-9.36, 6.14, 45.0], [-9.3, 1.19, 45.0], [-1.73, 6.05, 42.98], [-1.72, 1.27, 42.98], [-4.26, 3.66, 40.96], [-6.58, 3.69, 40.96], [-1.94, 3.64, 40.96], [-9.36, 6.14, 40.96], [-9.3, 1.19, 40.96], [-1.73, 6.05, 38.94], [-1.72, 1.27, 38.94], [-4.26, 3.66, 36.92], [-6.58, 3.69, 36.93], [-1.94, 3.64, 36.93], [-9.36, 6.14, 36.92], [-9.3, 1.19, 36.93], [-1.72, 6.03, 34.89], [-1.74, 1.27, 34.97], [-4.27, 3.66, 32.88], [-6.58, 3.62, 32.82], [-1.96, 3.71, 32.9], [-9.3, 6.12, 32.89], [-9.36, 1.19, 32.91], [-1.75, 1.23, 31.37], [-6.79, 1.27, 50.78], [-9.33, 8.44, 49.01], [-1.51, 8.49, 49.08], [-7.02, 8.39, 49.08], [-4.31, 1.34, 49.03], [-4.22, 5.98, 49.04], [-6.8, 1.28, 46.98], [-6.8, 6.05, 47.08], [-9.33, 8.44, 45.0], [-1.51, 8.47, 45.0], [-7.01, 8.42, 45.0], [-4.29, 1.35, 45.0], [-4.23, 5.97, 45.0], [-6.8, 1.27, 42.98], [-6.8, 6.05, 42.98], [-9.33, 8.44, 40.96], [-1.51, 8.47, 40.96], [-7.01, 8.42, 40.96], [-4.29, 1.35, 40.96], [-4.23, 5.97, 40.96], [-6.8, 1.27, 38.94], [-6.8, 6.05, 38.94], [-9.33, 8.44, 36.92], [-1.51, 8.47, 36.93], [-7.01, 8.42, 36.93], [-4.29, 1.35, 36.92], [-4.23, 5.97, 36.93], [-6.81, 1.3, 34.87], [-6.79, 6.05, 34.93], [-9.33, 8.44, 32.92], [-1.5, 8.36, 32.95], [-7.02, 8.53, 32.88], [-4.27, 1.34, 32.9], [-4.27, 5.97, 32.86], [-6.78, 6.12, 31.27]], "largest_force_eV_per_A": 0.034}, "notes_on_the_results": {"warnings": ["K₂PdCl₄'s bare levels, and so the dipole, are those of its partly filled plane, and may be far from a real surface's. So may the line-up, where the crystals hardly bond."]}, "run_times": ["structure search with the learned potential PET-MAD and D3 (238 atoms): 420 s on 16 vCPUs (Intel Xeon).", "r²SCAN+rVV10 potentials and edges of a bulk crystal in our DFT code, 2 runs (2 to 7 atoms): 4 to 6 s each on 16 vCPUs (AMD EPYC, Intel Xeon).", "HSE06 band edges of a bulk crystal in our DFT code, 2 runs (2 to 7 atoms): 6 to 8 s each on 16 vCPUs (AMD EPYC, Intel Xeon).", "r²SCAN+rVV10 relaxation of a slab in our DFT code, 3 runs (70 to 238 atoms): 58 to 533 s each on 16 vCPUs (Intel Xeon).", "r²SCAN+rVV10 single point of a slab in our DFT code, 3 runs (70 to 238 atoms): 38 to 353 s each on 16 vCPUs (Intel Xeon)."]}